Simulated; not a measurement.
{"material": "Pnma YF₃(010) on I-42d CuInTe₂(110)", "family": "junctions of semiconductors and insulators", "design": {"substrate": "CuInTe2", "film": "YF3", "fit": 1}, "method": "One abrupt interface between two stoichiometric slabs in vacuum, at 0 K, with the film strained to the substrate. Indices are on the axes of each space group's standard setting. Each crystal was relaxed beforehand in r²SCAN+rVV10 in VASP. The learned potential PET-MAD ranked its faces and endings, and with D3 chose the arrangement, and but for magnetic metals and some other magnets set the film's thinning and inner displacements and each slab's far face, which DFT holds as they are. r²SCAN+rVV10 in our DFT code (PAW, 480 eV, dipole correction) relaxed up to 6 Å on each side of the interface, and the same atoms of each slab alone, for up to three pairs of endings. The values are those of the pair with the highest work of separation less the cost of its two cuts, which is the potential's less what the bare slabs gain in DFT. Band edges are those of the unstrained bulk crystals in HSE06, plus any spin–orbit shift from r²SCAN in VASP, lined up by the atoms' potentials in each slab's middle, and followed to the interface along any field there.", "check_against_measurements": {"summary": "The valence offsets were compared with published measurements on 103 pairs, whatever face was measured, and the conduction offsets on 40, many of them derived from measured gaps. They were 0.91 and 0.93 eV off (root mean square). Half of the valence offsets were within 0.38 eV, but 19 missed by over 1 eV, and the worst by 3.9 eV. Sorted afterwards, those with a face that is said to be made neutral by a partly filled plane, or with a warning of a field, did no better than predicting no change, and those with a gap of over 6 eV were about 1.2 eV off. The work and the dipole are unchecked. About a fifth of the library was added after this comparison: most of its magnets, ordered alloys and semimetals, every crystal of over 24 atoms, and those with Pr, Nd or a noble gas.", "properties": {"valence offset": {"bar": "missed, with a mean error in a change of 0.92 eV, against a bar of 0.35 and 1.76 for predicting no change", "least_change_taken_as_resolved": "0.95 eV"}, "conduction offset": {"bar": "missed, with a mean error in a change of 0.70 eV, against a bar of 0.35 and 1.42 for predicting no change", "least_change_taken_as_resolved": "0.95 eV"}}}, "known_limit": "Our DFT code often warns that a k-mesh, which is shifted off Γ, lacks the crystal's symmetry. For 107 bulk crystals with that warning, the HSE06 gaps were within 0.1 eV of VASP's. Its effect on the slabs is untested.", "warnings": ["Nothing tests how far the two crystals would react in time, or whether this interface could be grown. Other faces, endings or oxygen contents can give very different values."], "substrate": {"formula": "CuInTe2", "space_group": "I-42d", "lattice_lengths_A": [6.209, 6.209, 12.407], "face": "(110)", "cells_in_the_ending": 1, "outer_planes_before_relaxing": "CuInTe, Te at 0.3 Å, CuInTe at 2.3 Å, Te at 2.5 Å", "on_the_relaxed_bare_face": "each element's outermost atom lies at a depth of 0.0 Å for Te, 0.9 Å for Cu and 0.9 Å for In", "hse06_gap_eV": 0.83, "r2scan_rvv10_gap_without_spin_orbit_coupling_eV": 0.46, "spin_orbit_coupling_included": true, "bare_ionisation_energy_eV": 5.0, "bare_electron_affinity_eV": 4.17}, "film": {"formula": "YF3", "space_group": "Pnma", "lattice_lengths_A": [6.37, 6.835, 4.34], "face": "(010)", "cells_in_the_ending": 1, "outer_planes_before_relaxing": "F₂, Y₂F₂ at 1.3 Å, F₂ at 2.6 Å", "on_the_relaxed_bare_face": "each element's outermost atom lies at a depth of 0.0 Å for F and 1.3 Å for Y", "note": "The lattice lengths are the unstrained crystal's, and the bare levels the strained film's.", "hse06_gap_eV": 10.31, "r2scan_rvv10_gap_without_spin_orbit_coupling_eV": 8.72, "spin_orbit_coupling_included": true, "bare_ionisation_energy_eV": 10.87, "bare_electron_affinity_eV": 0.56}, "fit": "2 cells of YF₃(010) on 1 of CuInTe₂(110), with [101] along [1-11], in 54.5 Å² and 140 atoms; the film is strained by +1.2% and −2.6% in the plane and +0.9% along its normal", "values": {"valence_offset_eV": -5.97, "conduction_offset_eV": 3.51, "work_of_separation_J_per_m2": 0.3, "shortest_distance_across_A": 2.49, "interface_dipole_eV": -0.11, "alignment": "straddling (type I), with the lower conduction edge in CuInTe₂ and the higher valence edge in CuInTe₂"}, "standard_errors": {}, "definitions": {"valence_offset_eV": "The film's valence edge less the substrate's.", "conduction_offset_eV": "The film's conduction edge less the substrate's.", "work_of_separation_J_per_m2": "The energy to part the interface into two relaxed slabs, with the film still strained.", "shortest_distance_across_A": "The shortest distance between an atom of the substrate and one of the film.", "interface_dipole_eV": "How far joining raises the film's levels against the substrate's, from where a common vacuum level puts them."}, "search": ["the learned potential PET-MAD, with D3's dispersion, relaxed 32 placings, and has a work of separation of 0.34 J/m² for this one", "CuInTe₂ ends, before relaxing and in one cell of its face, in CuInTe, Te at 0.3 Å, CuInTe at 2.3 Å, Te at 2.5 Å", "YF₃ ends, before relaxing and in one cell of its face, in F₂, Y₂F₂ at 1.3 Å, F₂ at 2.6 Å"], "other_endings": [], "bonding": "shortest distance across 2.49 Å (F–In, the film's atom first); contacts within 1.17 times their covalent radii and 0.7 Å of both atoms' shortest: Y–Te 3.7 per nm² at 3.43–3.56 Å", "structure": {"cell_A": [[7.6, 0.0, 0.0], [-2.527, 7.167, 0.0], [0.0, 0.0, 57.6]], "symbols": "Te Cu In Te Te Cu In Te Te Cu In Te Te Cu In Te Te Cu In Te Te Cu In Te Te Cu In Te Te Cu In Te Te Cu In Te Te Cu In Te Te Cu In Te F F Y Y F F F F F F Y Y F F F F F F Y Y F F F F F F Y Y F F F F F F Y Y F F F F F F Y Y F F F F F F Y Y F F F F F F Y Y F F F F F F Y Y F F F F F F Y Y F F F F F F Y Y F F F F F F Y Y F F F F", "substrate_atoms": 44, "positions_from_the_learned_potential_A": [[-0.02, 2.8, 6.82], [2.16, 3.86, 7.63], [7.07, 0.18, 7.64], [2.29, 6.18, 6.71], [3.76, 2.51, 9.04], [1.48, 7.07, 8.97], [-1.27, 3.65, 9.17], [-1.06, 6.42, 9.34], [2.63, 6.36, 11.19], [-2.52, 7.16, 11.32], [2.54, 3.55, 11.34], [-0.08, 2.56, 11.49], [-1.35, 6.15, 13.38], [6.34, 3.58, 13.53], [3.8, 0.0, 13.53], [3.89, 2.81, 13.68], [0.09, 2.81, 15.58], [2.54, 3.58, 15.73], [7.6, 0.0, 15.73], [2.45, 6.15, 15.88], [3.72, 2.56, 17.77], [3.8, 0.0, 17.92], [6.34, 3.58, 17.92], [-1.17, 6.39, 18.08], [2.63, 6.39, 19.97], [7.6, 0.0, 20.12], [2.54, 3.58, 20.12], [-0.08, 2.56, 20.27], [-1.35, 6.15, 22.16], [6.34, 3.58, 22.32], [3.8, 0.0, 22.32], [3.89, 2.81, 22.47], [0.09, 2.81, 24.34], [2.54, 3.59, 24.52], [0.01, 0.01, 24.51], [2.47, 6.16, 24.66], [3.71, 2.55, 26.56], [1.38, 7.16, 26.78], [6.3, 3.61, 26.65], [-1.09, 6.39, 26.79], [2.47, 6.48, 28.96], [7.23, 0.11, 28.26], [2.29, 3.77, 28.64], [-0.15, 2.55, 28.94], [0.03, 2.92, 50.89], [2.0, 0.34, 50.89], [5.81, 2.65, 49.61], [1.65, 2.13, 49.62], [2.07, 4.34, 49.67], [3.87, 1.52, 49.67], [1.94, 0.34, 48.29], [0.0, 2.97, 48.29], [0.43, 5.39, 47.45], [2.34, 2.71, 47.45], [4.18, 3.11, 46.15], [0.67, 3.53, 46.15], [0.24, 1.3, 46.13], [-1.47, 4.25, 46.13], [2.34, 2.68, 44.85], [0.46, 5.4, 44.85], [0.03, 3.01, 43.98], [1.91, 0.3, 43.98], [5.8, 2.58, 42.69], [1.72, 2.18, 42.69], [2.13, 4.4, 42.69], [3.84, 1.44, 42.69], [1.91, 0.3, 41.4], [0.03, 3.01, 41.4], [0.46, 5.39, 40.53], [2.34, 2.68, 40.53], [4.18, 3.12, 39.24], [0.66, 3.52, 39.24], [0.24, 1.3, 39.24], [-1.47, 4.25, 39.24], [2.34, 2.68, 37.95], [0.46, 5.4, 37.95], [0.03, 3.01, 37.08], [1.91, 0.3, 37.08], [5.8, 2.57, 35.81], [1.71, 2.16, 35.8], [2.13, 4.38, 35.78], [3.84, 1.45, 35.77], [1.94, 0.3, 34.49], [0.04, 2.97, 34.46], [0.45, 5.34, 33.65], [2.35, 2.69, 33.57], [4.19, 3.06, 32.39], [0.7, 3.56, 32.31], [0.38, 1.37, 32.19], [6.11, 4.19, 32.33], [2.54, 2.93, 30.8], [0.35, 5.36, 31.07], [2.56, 6.5, 50.89], [4.54, 3.92, 50.89], [0.75, 6.24, 49.61], [4.18, 5.72, 49.62], [7.13, 0.76, 49.67], [-1.19, 5.1, 49.67], [4.47, 3.92, 48.29], [2.54, 6.56, 48.29], [5.5, 1.8, 47.45], [4.88, 6.3, 47.45], [-0.89, 6.69, 46.15], [3.21, 7.11, 46.15], [2.78, 4.88, 46.13], [3.6, 0.67, 46.13], [4.88, 6.26, 44.85], [5.52, 1.81, 44.85], [2.57, 6.59, 43.98], [4.45, 3.88, 43.98], [0.74, 6.16, 42.69], [4.25, 5.76, 42.69], [7.2, 0.81, 42.69], [-1.22, 5.02, 42.69], [4.45, 3.88, 41.4], [2.57, 6.6, 41.4], [5.52, 1.81, 40.53], [4.88, 6.27, 40.53], [-0.89, 6.7, 39.24], [3.2, 7.1, 39.24], [2.77, 4.88, 39.24], [3.6, 0.67, 39.24], [4.88, 6.26, 37.95], [5.52, 1.81, 37.95], [2.57, 6.59, 37.08], [4.45, 3.88, 37.08], [0.74, 6.16, 35.81], [4.24, 5.76, 35.8], [7.2, 0.81, 35.8], [-1.22, 5.02, 35.77], [4.46, 3.88, 34.49], [2.55, 6.56, 34.47], [5.52, 1.74, 33.64], [4.87, 6.32, 33.63], [-0.9, 6.62, 32.37], [3.22, 7.11, 32.27], [2.81, 4.9, 32.29], [3.53, 0.64, 32.24], [4.95, 6.34, 31.06], [5.42, 1.82, 31.09]], "relaxed_positions_A": [[-0.02, 2.8, 6.82], [2.16, 3.86, 7.63], [7.07, 0.18, 7.64], [2.29, 6.18, 6.71], [3.76, 2.51, 9.04], [1.48, 7.07, 8.97], [-1.27, 3.65, 9.17], [-1.06, 6.42, 9.34], [2.63, 6.36, 11.19], [-2.52, 7.16, 11.32], [2.54, 3.55, 11.34], [-0.08, 2.56, 11.49], [-1.35, 6.15, 13.38], [6.34, 3.58, 13.53], [3.8, 0.0, 13.53], [3.89, 2.81, 13.68], [0.09, 2.81, 15.58], [2.54, 3.58, 15.73], [7.6, 0.0, 15.73], [2.45, 6.15, 15.88], [3.72, 2.56, 17.77], [3.8, 0.0, 17.92], [6.34, 3.58, 17.92], [-1.17, 6.39, 18.08], [2.63, 6.39, 19.97], [7.6, 0.0, 20.12], [2.54, 3.58, 20.12], [-0.08, 2.56, 20.27], [-1.35, 6.15, 22.16], [6.34, 3.58, 22.32], [3.8, 0.0, 22.32], [3.89, 2.81, 22.47], [0.09, 2.8, 24.34], [2.53, 3.59, 24.51], [0.01, -0.01, 24.51], [2.46, 6.16, 24.67], [3.72, 2.52, 26.53], [1.36, 7.13, 26.78], [6.3, 3.6, 26.65], [-1.11, 6.38, 26.82], [2.49, 6.49, 28.97], [7.25, 0.15, 28.29], [2.31, 3.8, 28.57], [-0.13, 2.58, 28.98], [0.02, 2.92, 50.89], [2.0, 0.34, 50.89], [5.81, 2.66, 49.61], [1.64, 2.14, 49.61], [2.07, 4.34, 49.67], [3.87, 1.52, 49.67], [1.94, 0.34, 48.28], [0.0, 2.98, 48.28], [0.43, 5.39, 47.45], [2.34, 2.72, 47.45], [4.17, 3.11, 46.14], [0.67, 3.53, 46.14], [0.24, 1.3, 46.13], [-1.47, 4.25, 46.13], [2.34, 2.68, 44.84], [0.45, 5.4, 44.84], [0.03, 3.01, 43.97], [1.91, 0.3, 43.97], [5.8, 2.58, 42.68], [1.71, 2.18, 42.68], [2.13, 4.4, 42.68], [3.84, 1.44, 42.68], [1.91, 0.3, 41.4], [0.03, 3.02, 41.39], [0.45, 5.4, 40.52], [2.34, 2.69, 40.52], [4.17, 3.12, 39.23], [0.66, 3.52, 39.23], [0.24, 1.3, 39.24], [-1.47, 4.26, 39.23], [2.34, 2.68, 37.95], [0.45, 5.4, 37.95], [0.03, 3.01, 37.07], [1.91, 0.3, 37.07], [5.8, 2.59, 35.79], [1.7, 2.17, 35.79], [2.12, 4.38, 35.79], [3.84, 1.46, 35.78], [1.93, 0.3, 34.5], [0.03, 2.97, 34.47], [0.44, 5.34, 33.67], [2.34, 2.7, 33.6], [4.18, 3.06, 32.39], [0.71, 3.56, 32.3], [0.36, 1.37, 32.22], [6.11, 4.18, 32.35], [2.5, 2.92, 30.89], [0.35, 5.37, 31.09], [2.56, 6.5, 50.89], [4.54, 3.92, 50.89], [0.75, 6.24, 49.61], [4.18, 5.72, 49.61], [7.13, 0.76, 49.67], [-1.19, 5.1, 49.67], [4.47, 3.92, 48.28], [2.54, 6.56, 48.28], [5.49, 1.81, 47.45], [4.88, 6.3, 47.45], [-0.89, 6.7, 46.14], [3.2, 7.11, 46.14], [2.78, 4.89, 46.13], [3.59, 0.67, 46.13], [4.87, 6.27, 44.84], [5.52, 1.82, 44.84], [2.57, 6.6, 43.97], [4.45, 3.89, 43.97], [0.73, 6.17, 42.68], [4.25, 5.76, 42.68], [7.19, 0.82, 42.68], [-1.22, 5.03, 42.68], [4.45, 3.89, 41.4], [2.57, 6.6, 41.39], [5.52, 1.81, 40.52], [4.88, 6.27, 40.52], [-0.89, 6.7, 39.23], [3.19, 7.11, 39.23], [2.77, 4.88, 39.24], [3.59, 0.67, 39.23], [4.87, 6.27, 37.95], [5.52, 1.82, 37.95], [2.57, 6.6, 37.07], [4.45, 3.89, 37.07], [0.74, 6.17, 35.79], [4.23, 5.76, 35.78], [7.19, 0.81, 35.81], [-1.23, 5.03, 35.79], [4.45, 3.89, 34.5], [2.55, 6.57, 34.48], [5.51, 1.75, 33.66], [4.87, 6.33, 33.65], [-0.91, 6.63, 32.37], [3.22, 7.12, 32.26], [2.81, 4.92, 32.32], [3.53, 0.64, 32.28], [4.94, 6.32, 31.09], [5.41, 1.82, 31.1]], "largest_force_eV_per_A": 0.031}, "run_times": ["structure search with the learned potential PET-MAD and D3 (140 atoms): 368 s on 16 vCPUs (AMD EPYC).", "r²SCAN+rVV10 potentials and edges of a bulk crystal in our DFT code, 2 runs (8 to 16 atoms): 5 to 7 s each on 16 vCPUs (AMD EPYC).", "HSE06 band edges of a bulk crystal in our DFT code, 2 runs (8 to 16 atoms): 9 to 14 s each on 16 vCPUs (AMD EPYC, Intel Xeon).", "r²SCAN+rVV10 relaxation of a slab in our DFT code, 3 runs (44 to 140 atoms): 48 to 647 s each on 16 vCPUs (Intel Xeon).", "r²SCAN+rVV10 single point of a slab in our DFT code, 3 runs (44 to 140 atoms): 50 to 776 s each on 16 vCPUs (AMD EPYC, Intel Xeon)."]}